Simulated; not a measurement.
{"series": "Reactions with CH3OH in the gas: [3+2] addition, by its H–CH2OH, at a precursor's O", "what_changes": "the precursor, which may be a fragment of one or the product of its earlier exchanges, and may never have been made", "about": "These values are gathered from the members' own records, and the series may have further members that aren't given here. A pair of members is compared in the methods that have both. The methods disagree on it if two put it in opposite orders, each by more than any stated margin, and it's otherwise too close to tell if one is within that margin. Signs are counted likewise. A percentage is null where the mean size is within the margin. Agreement between methods doesn't show that they're right.", "quantities": [{"quantity": "the reaction's enthalpy at 298 K, in kJ/mol", "methods_and_checks": ["Single points in def2-TZVPD in PySCF, on ωB97X-D3(BJ) structures (or in a few cases ωB97X-V's) that the learned potential OrbMol-v2 proposed, with harmonic thermal terms. Each is one reaction of free molecules in the gas, which was listed by rule, and the pair may react faster in another way. Against measurements on small molecules, ωB97M-V missed three of our five marks. Its reaction enthalpies are off by 7 kJ/mol on average (8%) in 27 cases with no transition metal, which passed, and by 20 (24%) in 14 with one, which missed. Its 16 rates of abstraction are off threefold on average, which passed. Its 12 other rates are off twentyfold, and their changes between like cases by 106%, which missed. The worst are its only two of transition metals: Ti(NMe2)4 with NH3 is ten million times too slow, for no known reason, and Fe(CO)4 with H2, which changes spin, 20,000 times too fast. Its 20 activation energies are off by 7 kJ/mol (42%), which missed. In that order CCSD(T), which lacks that Ti case, is off by 6%, 16%, elevenfold, eightfold and 21%. Four more cases have no calculated rate. Nearly all the rates are of silanes and germanes, and none is of Mo, W, Ru, Rh or Ir, nor of an exchange between centres, a silylation, an addition to an oxo or a transfer of O."], "members": [{"member": "CrO2Cl2 + CH3OH → Cr(OHCH2O)(OH)Cl2 (Cr(OHCH2O)(OH)Cl2 as a triplet)", "ωB97M-V": -251.8, "PW6B95-D3(BJ)": -233.0, "PBE0-D3(BJ)": -232.7, "r²SCAN-D4": -147.8}, {"member": "MoO2(acac)2 + CH3OH → Mo(OHCH2O)(acac)2(OH) (acac is acetylacetonate, C5H7O2) (Mo(OHCH2O)(acac)2(OH) as a triplet)", "note": "Its own record has doubts.", "ωB97M-V": -29.0, "PW6B95-D3(BJ)": -0.2, "PBE0-D3(BJ)": -10.8, "r²SCAN-D4": 29.0}, {"member": "MoO2Br2 + CH3OH → Mo(OHCH2O)(OH)Br2 (Mo(OHCH2O)(OH)Br2 as a triplet)", "note": "Its own record has doubts.", "ωB97M-V": -9.1, "PW6B95-D3(BJ)": 16.8, "PBE0-D3(BJ)": 10.5, "r²SCAN-D4": 54.0}, {"member": "MoO2Cl2 + CH3OH → Mo(OHCH2O)(OH)Cl2 (Mo(OHCH2O)(OH)Cl2 as a triplet)", "note": "Its own record has doubts.", "ωB97M-V": -4.9, "PW6B95-D3(BJ)": 19.7, "PBE0-D3(BJ)": 14.1, "r²SCAN-D4": 57.6}, {"member": "MoO2F2 + CH3OH → Mo(OHCH2O)(OH)F2 (Mo(OHCH2O)(OH)F2 as a triplet)", "ωB97M-V": 25.5, "PW6B95-D3(BJ)": 47.0, "PBE0-D3(BJ)": 45.0, "r²SCAN-D4": 90.9}, {"member": "MoO2I2 + CH3OH → Mo(OHCH2O)(OH)I2 (Mo(OHCH2O)(OH)I2 as a triplet)", "ωB97M-V": -12.0, "PW6B95-D3(BJ)": 14.6, "PBE0-D3(BJ)": 7.8, "r²SCAN-D4": 51.0}, {"member": "OsO4 + CH3OH → OsO2(OHCH2O)(OH)", "note": "Its own record has doubts.", "ωB97M-V": -132.1, "PW6B95-D3(BJ)": -94.6, "PBE0-D3(BJ)": -90.1, "r²SCAN-D4": -33.9}, {"member": "RuO4 + CH3OH → RuO2(OHCH2O)(OH)", "note": "Its own record has doubts.", "ωB97M-V": -256.8, "PW6B95-D3(BJ)": -214.1, "PBE0-D3(BJ)": -206.5, "r²SCAN-D4": -133.3}, {"member": "WO2Cl2 + CH3OH → W(OHCH2O)(OH)Cl2 (W(OHCH2O)(OH)Cl2 as a triplet)", "note": "Its own record has doubts.", "ωB97M-V": 82.2, "PW6B95-D3(BJ)": 107.3, "PBE0-D3(BJ)": 97.5, "r²SCAN-D4": 131.3}], "agreement": {"margin": 4.0, "all methods": {"on_each_member's_sign": {"agree": 5, "disagree": 4}, "on_each_pair's_order": {"agree": 33, "disagree": 1, "too_close_to_tell": 2}}, "PW6B95-D3(BJ) against ωB97M-V": {"on_each_member's_sign": {"agree": 5, "disagree": 3, "too_close_to_tell": 1}, "on_each_pair's_order": {"agree": 33, "disagree": 1, "too_close_to_tell": 2}, "mean_difference": 27.9, "mean_absolute_difference_as_percent_of_the_mean_size": 31.3, "mean_absolute_difference_in_changes_between_members_as_percent_of_their_mean_size": 6.2}, "PBE0-D3(BJ) against ωB97M-V": {"on_each_member's_sign": {"agree": 6, "disagree": 3}, "on_each_pair's_order": {"agree": 33, "disagree": 1, "too_close_to_tell": 2}, "mean_difference": 24.8, "mean_absolute_difference_as_percent_of_the_mean_size": 27.7, "mean_absolute_difference_in_changes_between_members_as_percent_of_their_mean_size": 8.7}, "r²SCAN-D4 against ωB97M-V": {"on_each_member's_sign": {"agree": 5, "disagree": 4}, "on_each_pair's_order": {"agree": 33, "disagree": 1, "too_close_to_tell": 2}, "mean_difference": 76.3, "mean_absolute_difference_as_percent_of_the_mean_size": 85.5, "mean_absolute_difference_in_changes_between_members_as_percent_of_their_mean_size": 20.7}}}]}